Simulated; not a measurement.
{"series": "Thermal ALD on Ir(111) from IrH(CO)4", "what_changes": "the co-reactant", "about": "These values are gathered from the members' own records, and the series may have further members that aren't given here. A pair of members is compared in the methods that have both. The methods disagree on it if two put it in opposite orders, each by more than any stated margin, and it's otherwise too close to tell if one is within that margin. Signs are counted likewise. A percentage is null where the mean size is within the margin. Agreement between methods doesn't show that they're right.", "quantities": [{"quantity": "the lowest temperature at which the film grows, limited or not, in K", "methods_and_checks": ["Our own mean-field simulations of thermal ALD on one face of the film, every 25 °C from 50 to 650 °C, with rate constants from plane-wave DFT: rev-vdW-DF2's structures and vibrations, and each functional's single points. Doses are 10 Pa of the precursor for 2 s and 100 Pa of each co-reactant for 10 s. optB88-vdW is close kin to rev-vdW-DF2, and RPBE has no dispersion, which can give a molecule a false barrier to landing. The model has only the film's own surface and buries free carbon only where a quantity says so, so it can miss the decomposition that ends a real window. It assumes that by-products never return, so that an uphill cycle can run, that a dose of Si or B limits itself, and that just one layer of a compound film can react in a cycle, and mixes freely. It also assumes that H and a co-reactant's own species don't crowd the precursor's, though in DFT's layers they do. Many windows rest on that, so a note gives rev-vdW-DF2's value with shared crowding where it differs. Each cycle has its own list of steps, whose choice can change a carbon-bearing precursor's growth hundreds of times, and decide whether there is any. A full layer can jam, since a step's products need their whole size in it, which can give a false lack of growth. Growth can be very sensitive to those sizes: making one residue 7% smaller cut one cycle's a hundredfold, and giving fragments that differ only in H their own sizes, in place of one, moved some onsets by over 200 K, in several functionals alike. Growth counts as the film's where it's near its composition, the precursor doesn't go on depositing with its residues, and no one foreign solid stays favoured, with over one atom a nm² of its foreign elements on the face, through all the doses (in unlimited growth, the precursor's) of the last cycle, or of most of the last ones where they swing. One usually is after some dose, so a real film may be impure. Growth doesn't count as self-limited where a longer dose of the precursor, or of a co-reactant with Al or Zn, was found to raise the deposit steeply, to several layers. All four functionals put every checked deposition from a halide, a carbonyl or RuO4 too far uphill, by about half of its enthalpy's mean size, so a lack of growth, or etching, may be false even where they agree. This model missed our pass mark against published processes (70% of each outcome right, and temperatures within 50 K, better than guessing their median and 75% in order). So did an earlier version, whose cases guided its changes. It ran at its own doses, on flat faces, and is fitted to no case, but wasn't built blind to any. Growth counted, self-limited or not, at any temperature that the paper tried, unless one foreign solid stayed favoured. The figures are rev-vdW-DF2's. Its new cases are too few for a pass. Of 6 processes that grew the metal, it grew it in 3, but all of those are just old cases with one more dose. In 6 that grew an oxide or a nitride, it grew no metal, but nothing else either. For 7 precursors, its temperatures of decomposition were a mean 219 K from the published ones (42% of the absolute temperature; +162 K with its sign), or 120 K (23%; +40 K) if their carbon can become graphite, against 85 K for guessing their median. Many of the published ones are only upper bounds, and one is disputed. On the old cases, which are no test of the changes, it grew the metal in 19 of the 24 that did (RPBE in 4, and rev-vdW-DF2 in 2 if every adsorbate crowds every other), and wrongly in 3 of the 11 that didn't. It was off by 78 K (16%; +58 K) in 18 lowest reported temperatures of growth, against 47 K for guessing, and by 267 K (50%; +255 K) in 8 of decomposition, or 126 K (24%; +37 K) with graphite, against 86 K. Temperatures outside 50 to 650 °C count as those ends, and without graphite 9 of the 15 precursors didn't decompose below 650 °C. Most of the processes that grew the metal burn the ligands of Ru, Rh or Ir, and none confirms the model's growth from a chloride, or of a silicide or an aluminide. The model also missed our pass mark on published processes for Co, Cu, Ni, Pt, W and four nitrides, with no silicide or aluminide among them. They were listed beforehand, but the model was then changed after runs on closely related cycles, and a few weren't calculated. In rev-vdW-DF2 it grew the metal in 13 of 15 that did (7 if every adsorbate crowds every other, and 4 in RPBE), though two of those were only a Cu precursor's own decomposition. The count stayed at 13 until more of nitrogen's steps were added, which made it 14, but that came after these results had been seen, so the gain is no test. It grew the metal in just 2 of 12 more that had been set aside as poorer tests. It grew a conducting nitride in 2 of 10 that did, and only from 450 °C. Of 28 that gave an oxide, another nitride or nothing, it wrongly grew the conductor in 11 (4 with that crowding), and nothing in 14. With O₂ or O₃ as the only co-reactant, all 12 processes of Co, Cu, Ni and W really gave oxides, but it gave the metal in 7. It was off by a mean 122 K (23% of the absolute temperature; +89 K with its sign) in 11 lowest reported temperatures of growth, most of all on the nitrides, against 79 K for guessing their median. In 11 temperatures of decomposition, many only bounds and none on Cu or Ni, it was off by 264 K (51%; +264 K), or 135 K (26%; +84 K) with graphite, against 66 K. Those figures count as 650 °C the 2 that didn't grow below that, and the 7 that didn't decompose (1 with graphite)."], "members": [{"member": "(CH3)2NNH2", "note": "With shared crowding, 348 K. The cycles already deposit from 348 K in rev-vdW-DF2 (solid C), 373 K in r²SCAN+rVV10 (solid C), 348 K in optB88-vdW (solid C) and 348 K in RPBE (solid C), and only the favouring of that solid keeps this from counting. How much of it would form wasn't calculated. The precursor's carbon has no sink in the model's main runs, so any that stays shuts the face, and limits the growth by assumption. A lack of deposition by the precursor alone, or a window's upper end, is therefore no sign that it's stable. In the other limit, if its carbon can also become graphite with no barrier, which may be too easy, the precursor alone first goes on depositing at 75 °C in rev-vdW-DF2. Only bare C atoms and chains become graphite, so any other fragments can jam the face, and delay that by over 100 K.", "rev-vdW-DF2": 673.0, "r²SCAN+rVV10": 748.0, "optB88-vdW": 673.0, "RPBE": 623.0}, {"member": "(CH3)3CNH2", "note": "None up to 923 K in r²SCAN+rVV10. The cycles already deposit from 373 K in r²SCAN+rVV10 (solid C), and only the favouring of that solid keeps this from counting. How much of it would form wasn't calculated. At 75 °C rev-vdW-DF2 favours solid C after (CH3)3CNH2, by 0.28 eV an atom. The model keeps such atoms on top, for another dose to remove, so a real film may be less pure, or that solid. The precursor's carbon has no sink in the model's main runs, so any that stays shuts the face, and limits the growth by assumption. A lack of deposition by the precursor alone, or a window's upper end, is therefore no sign that it's stable. In the other limit, if its carbon can also become graphite with no barrier, which may be too easy, the precursor alone first goes on depositing at 75 °C in rev-vdW-DF2. Only bare C atoms and chains become graphite, so any other fragments can jam the face, and delay that by over 100 K.", "rev-vdW-DF2": 348.0, "optB88-vdW": 348.0, "RPBE": 348.0}, {"member": "CH3CH(CH3)OH", "note": "None up to 923 K in r²SCAN+rVV10. The cycles already deposit from 373 K in r²SCAN+rVV10 (solid C), and only the favouring of that solid keeps this from counting. How much of it would form wasn't calculated. The precursor's carbon has no sink in the model's main runs, so any that stays shuts the face, and limits the growth by assumption. A lack of deposition by the precursor alone, or a window's upper end, is therefore no sign that it's stable. In the other limit, if its carbon can also become graphite with no barrier, which may be too easy, the precursor alone first goes on depositing at 75 °C in rev-vdW-DF2. Only bare C atoms and chains become graphite, so any other fragments can jam the face, and delay that by over 100 K.", "rev-vdW-DF2": 348.0, "optB88-vdW": 348.0, "RPBE": 348.0}, {"member": "CH3CH2I and then H2", "note": "None up to 923 K in rev-vdW-DF2 and r²SCAN+rVV10. Perhaps lower in optB88-vdW and RPBE. With shared crowding, 348 K. The cycles already deposit from 348 K in rev-vdW-DF2 (solid C) and 373 K in r²SCAN+rVV10 (solid C), and only the favouring of that solid keeps this from counting. How much of it would form wasn't calculated. The precursor's carbon has no sink in the model's main runs, so any that stays shuts the face, and limits the growth by assumption. A lack of deposition by the precursor alone, or a window's upper end, is therefore no sign that it's stable. In the other limit, if its carbon can also become graphite with no barrier, which may be too easy, the precursor alone first goes on depositing at 75 °C in rev-vdW-DF2. Only bare C atoms and chains become graphite, so any other fragments can jam the face, and delay that by over 100 K.", "optB88-vdW": 323.0, "RPBE": 323.0}, {"member": "CH3CH2OH", "note": "None up to 923 K in rev-vdW-DF2 and r²SCAN+rVV10. With shared crowding, 348 K. The cycles already deposit from 348 K in rev-vdW-DF2 (solid C) and 373 K in r²SCAN+rVV10 (solid C), and only the favouring of that solid keeps this from counting. How much of it would form wasn't calculated. The precursor's carbon has no sink in the model's main runs, so any that stays shuts the face, and limits the growth by assumption. A lack of deposition by the precursor alone, or a window's upper end, is therefore no sign that it's stable. In the other limit, if its carbon can also become graphite with no barrier, which may be too easy, the precursor alone first goes on depositing at 75 °C in rev-vdW-DF2. Only bare C atoms and chains become graphite, so any other fragments can jam the face, and delay that by over 100 K.", "optB88-vdW": 348.0, "RPBE": 348.0}, {"member": "CH3OH", "note": "None up to 923 K in rev-vdW-DF2, r²SCAN+rVV10 and optB88-vdW. With shared crowding, 348 K. The cycles already deposit from 348 K in rev-vdW-DF2 (solid C), 373 K in r²SCAN+rVV10 (solid C), 348 K in optB88-vdW (solid C) and 348 K in RPBE (solid C), and only the favouring of that solid keeps this from counting. How much of it would form wasn't calculated. The precursor's carbon has no sink in the model's main runs, so any that stays shuts the face, and limits the growth by assumption. A lack of deposition by the precursor alone, or a window's upper end, is therefore no sign that it's stable. In the other limit, if its carbon can also become graphite with no barrier, which may be too easy, the precursor alone first goes on depositing at 75 °C in rev-vdW-DF2. Only bare C atoms and chains become graphite, so any other fragments can jam the face, and delay that by over 100 K.", "RPBE": 873.0}, {"member": "H2", "note": "Perhaps lower in RPBE. The precursor's carbon has no sink in the model's main runs, so any that stays shuts the face, and limits the growth by assumption. A lack of deposition by the precursor alone, or a window's upper end, is therefore no sign that it's stable. In the other limit, if its carbon can also become graphite with no barrier, which may be too easy, the precursor alone first goes on depositing at 75 °C in rev-vdW-DF2. Only bare C atoms and chains become graphite, so any other fragments can jam the face, and delay that by over 100 K.", "rev-vdW-DF2": 348.0, "r²SCAN+rVV10": 373.0, "optB88-vdW": 348.0, "RPBE": 323.0}, {"member": "H2O", "note": "Perhaps lower in rev-vdW-DF2 and optB88-vdW. With shared crowding, 348 K. The precursor's carbon has no sink in the model's main runs, so any that stays shuts the face, and limits the growth by assumption. A lack of deposition by the precursor alone, or a window's upper end, is therefore no sign that it's stable. In the other limit, if its carbon can also become graphite with no barrier, which may be too easy, the precursor alone first goes on depositing at 75 °C in rev-vdW-DF2. Only bare C atoms and chains become graphite, so any other fragments can jam the face, and delay that by over 100 K.", "rev-vdW-DF2": 323.0, "r²SCAN+rVV10": 348.0, "optB88-vdW": 323.0, "RPBE": 348.0}, {"member": "H2O2", "note": "Perhaps lower in rev-vdW-DF2, r²SCAN+rVV10, optB88-vdW and RPBE. At 75 °C rev-vdW-DF2 favours solid IrO2 after H2O2, by 0.43 eV an atom. The model keeps such atoms on top, for another dose to remove, so a real film may be less pure, or that solid. The precursor's carbon has no sink in the model's main runs, so any that stays shuts the face, and limits the growth by assumption. A lack of deposition by the precursor alone, or a window's upper end, is therefore no sign that it's stable. In the other limit, if its carbon can also become graphite with no barrier, which may be too easy, the precursor alone first goes on depositing at 75 °C in rev-vdW-DF2. Only bare C atoms and chains become graphite, so any other fragments can jam the face, and delay that by over 100 K. IrO2 or IrO3 leaves as fast as its vapour pressure in the model allows at 325 to 600 and 650 °C in rev-vdW-DF2; 500 to 650 °C in r²SCAN+rVV10; 325 to 650 °C in optB88-vdW. That rate is an upper bound, and the pressure can be several powers of ten off, so any etching, onset or end of growth there is unsure.", "rev-vdW-DF2": 323.0, "r²SCAN+rVV10": 323.0, "optB88-vdW": 323.0, "RPBE": 323.0}, {"member": "HCHO", "note": "None up to 923 K in rev-vdW-DF2, r²SCAN+rVV10 and optB88-vdW. With shared crowding, 348 K. The cycles already deposit from 348 K in rev-vdW-DF2 (solid C), 373 K in r²SCAN+rVV10 (solid C) and 348 K in optB88-vdW (solid C), and only the favouring of that solid keeps this from counting. How much of it would form wasn't calculated. The precursor's carbon has no sink in the model's main runs, so any that stays shuts the face, and limits the growth by assumption. A lack of deposition by the precursor alone, or a window's upper end, is therefore no sign that it's stable. In the other limit, if its carbon can also become graphite with no barrier, which may be too easy, the precursor alone first goes on depositing at 75 °C in rev-vdW-DF2. Only bare C atoms and chains become graphite, so any other fragments can jam the face, and delay that by over 100 K.", "RPBE": 348.0}, {"member": "HCOOH", "note": "The cycles already deposit from 373 K in r²SCAN+rVV10 (solid C), and only the favouring of that solid keeps this from counting. How much of it would form wasn't calculated. The precursor's carbon has no sink in the model's main runs, so any that stays shuts the face, and limits the growth by assumption. A lack of deposition by the precursor alone, or a window's upper end, is therefore no sign that it's stable. In the other limit, if its carbon can also become graphite with no barrier, which may be too easy, the precursor alone first goes on depositing at 75 °C in rev-vdW-DF2. Only bare C atoms and chains become graphite, so any other fragments can jam the face, and delay that by over 100 K. At 100 °C in r²SCAN+rVV10 the cycles don't settle, but swing, and their mean is given. Such swings need the model's uniform layer, and may not be real.", "rev-vdW-DF2": 348.0, "r²SCAN+rVV10": 873.0, "optB88-vdW": 348.0, "RPBE": 348.0}, {"member": "HI and then H2", "note": "Perhaps lower in RPBE. With shared crowding, 323 K. At 75 °C rev-vdW-DF2 favours solid IrI3 after HI, by 0.03 eV an atom. The model keeps such atoms on top, for another dose to remove, so a real film may be less pure, or that solid. The precursor's carbon has no sink in the model's main runs, so any that stays shuts the face, and limits the growth by assumption. A lack of deposition by the precursor alone, or a window's upper end, is therefore no sign that it's stable. In the other limit, if its carbon can also become graphite with no barrier, which may be too easy, the precursor alone first goes on depositing at 75 °C in rev-vdW-DF2. Only bare C atoms and chains become graphite, so any other fragments can jam the face, and delay that by over 100 K.", "rev-vdW-DF2": 348.0, "r²SCAN+rVV10": 373.0, "optB88-vdW": 348.0, "RPBE": 323.0}, {"member": "N2H4", "note": "With shared crowding, 373 K. The precursor's carbon has no sink in the model's main runs, so any that stays shuts the face, and limits the growth by assumption. A lack of deposition by the precursor alone, or a window's upper end, is therefore no sign that it's stable. In the other limit, if its carbon can also become graphite with no barrier, which may be too easy, the precursor alone first goes on depositing at 75 °C in rev-vdW-DF2. Only bare C atoms and chains become graphite, so any other fragments can jam the face, and delay that by over 100 K. Near or below the simulated amounts of NH*, DFT's layers rebuild the face or react, so their saturation is unsure, and a real face may go on reacting.", "rev-vdW-DF2": 348.0, "r²SCAN+rVV10": 373.0, "optB88-vdW": 348.0, "RPBE": 348.0}, {"member": "N2O", "note": "Perhaps lower in rev-vdW-DF2, r²SCAN+rVV10 and optB88-vdW. With shared crowding, 348 K. At 75 °C rev-vdW-DF2 favours solid IrO2 after N2O, by 0.06 eV an atom. The model keeps such atoms on top, for another dose to remove, so a real film may be less pure, or that solid. The precursor's carbon has no sink in the model's main runs, so any that stays shuts the face, and limits the growth by assumption. A lack of deposition by the precursor alone, or a window's upper end, is therefore no sign that it's stable. In the other limit, if its carbon can also become graphite with no barrier, which may be too easy, the precursor alone first goes on depositing at 75 °C in rev-vdW-DF2. Only bare C atoms and chains become graphite, so any other fragments can jam the face, and delay that by over 100 K. IrO3 leaves as fast as its vapour pressure in the model allows at 325 to 400 °C in rev-vdW-DF2; 500 to 625 °C in r²SCAN+rVV10; 325 to 475 °C in optB88-vdW. That rate is an upper bound, and the pressure can be several powers of ten off, so any etching, onset or end of growth there is unsure.", "rev-vdW-DF2": 323.0, "r²SCAN+rVV10": 323.0, "optB88-vdW": 323.0, "RPBE": 348.0}, {"member": "NH3", "note": "The precursor's carbon has no sink in the model's main runs, so any that stays shuts the face, and limits the growth by assumption. A lack of deposition by the precursor alone, or a window's upper end, is therefore no sign that it's stable. In the other limit, if its carbon can also become graphite with no barrier, which may be too easy, the precursor alone first goes on depositing at 75 °C in rev-vdW-DF2. Only bare C atoms and chains become graphite, so any other fragments can jam the face, and delay that by over 100 K.", "rev-vdW-DF2": 348.0, "r²SCAN+rVV10": 373.0, "optB88-vdW": 348.0, "RPBE": 348.0}, {"member": "NH3 and then H2", "note": "Perhaps lower in optB88-vdW and RPBE. The precursor's carbon has no sink in the model's main runs, so any that stays shuts the face, and limits the growth by assumption. A lack of deposition by the precursor alone, or a window's upper end, is therefore no sign that it's stable. In the other limit, if its carbon can also become graphite with no barrier, which may be too easy, the precursor alone first goes on depositing at 75 °C in rev-vdW-DF2. Only bare C atoms and chains become graphite, so any other fragments can jam the face, and delay that by over 100 K.", "rev-vdW-DF2": 348.0, "r²SCAN+rVV10": 373.0, "optB88-vdW": 323.0, "RPBE": 323.0}, {"member": "O2", "note": "Perhaps lower in rev-vdW-DF2, r²SCAN+rVV10 and optB88-vdW. At 75 °C rev-vdW-DF2 favours solid IrO2 after O2, by 0.43 eV an atom. The model keeps such atoms on top, for another dose to remove, so a real film may be less pure, or that solid. The precursor's carbon has no sink in the model's main runs, so any that stays shuts the face, and limits the growth by assumption. A lack of deposition by the precursor alone, or a window's upper end, is therefore no sign that it's stable. In the other limit, if its carbon can also become graphite with no barrier, which may be too easy, the precursor alone first goes on depositing at 75 °C in rev-vdW-DF2. Only bare C atoms and chains become graphite, so any other fragments can jam the face, and delay that by over 100 K. IrO2 or IrO3 leaves as fast as its vapour pressure in the model allows at 325 to 650 °C in rev-vdW-DF2; 500 to 650 °C in r²SCAN+rVV10; 325 to 650 °C in optB88-vdW. That rate is an upper bound, and the pressure can be several powers of ten off, so any etching, onset or end of growth there is unsure. Up to 400 °C the film is etched as IrO3 in only some functionals (50 to 175 °C in RPBE), so that may be their error. At 50 °C that gas's vapour pressure is about 1e-21 Pa in rev-vdW-DF2, 1e-30 Pa in r²SCAN+rVV10, 1e-22 Pa in optB88-vdW and 1e2 Pa in RPBE.", "rev-vdW-DF2": 323.0, "r²SCAN+rVV10": 323.0, "optB88-vdW": 323.0, "RPBE": 473.0}, {"member": "O2 and then CH3OH", "note": "Perhaps lower in rev-vdW-DF2, r²SCAN+rVV10 and optB88-vdW. The cycles already deposit from 473 K in RPBE (solid C), and only the favouring of that solid keeps this from counting. How much of it would form wasn't calculated. At 75 °C rev-vdW-DF2 favours solid C after IrH(CO)4, by 0.97 eV an atom; and IrO2 after O2, by 0.43 eV an atom; and C after CH3OH, by 0.35 eV an atom. The model keeps such atoms on top, for another dose to remove, so a real film may be less pure, or that solid. The precursor's carbon has no sink in the model's main runs, so any that stays shuts the face, and limits the growth by assumption. A lack of deposition by the precursor alone, or a window's upper end, is therefore no sign that it's stable. In the other limit, if its carbon can also become graphite with no barrier, which may be too easy, the precursor alone first goes on depositing at 75 °C in rev-vdW-DF2. Only bare C atoms and chains become graphite, so any other fragments can jam the face, and delay that by over 100 K. IrO2 or IrO3 leaves as fast as its vapour pressure in the model allows at 325 to 650 °C in rev-vdW-DF2; 500 to 650 °C in r²SCAN+rVV10; 325 to 650 °C in optB88-vdW. That rate is an upper bound, and the pressure can be several powers of ten off, so any etching, onset or end of growth there is unsure. Up to 400 °C the film is etched as IrO3 in only some functionals (50 to 175 °C in RPBE), so that may be their error. At 50 °C that gas's vapour pressure is about 1e-21 Pa in rev-vdW-DF2, 1e-30 Pa in r²SCAN+rVV10, 1e-22 Pa in optB88-vdW and 1e2 Pa in RPBE.", "rev-vdW-DF2": 323.0, "r²SCAN+rVV10": 323.0, "optB88-vdW": 323.0, "RPBE": 698.0}, {"member": "O2 and then H2", "note": "Perhaps lower in rev-vdW-DF2, r²SCAN+rVV10 and optB88-vdW. At 75 °C rev-vdW-DF2 favours solid IrO2 after O2, by 0.43 eV an atom. The model keeps such atoms on top, for another dose to remove, so a real film may be less pure, or that solid. The precursor's carbon has no sink in the model's main runs, so any that stays shuts the face, and limits the growth by assumption. A lack of deposition by the precursor alone, or a window's upper end, is therefore no sign that it's stable. In the other limit, if its carbon can also become graphite with no barrier, which may be too easy, the precursor alone first goes on depositing at 75 °C in rev-vdW-DF2. Only bare C atoms and chains become graphite, so any other fragments can jam the face, and delay that by over 100 K. IrO2 or IrO3 leaves as fast as its vapour pressure in the model allows at 325 to 650 °C in rev-vdW-DF2; 500 to 650 °C in r²SCAN+rVV10; 325 to 650 °C in optB88-vdW. That rate is an upper bound, and the pressure can be several powers of ten off, so any etching, onset or end of growth there is unsure. Up to 400 °C the film is etched as IrO3 in only some functionals (50 to 175 °C in RPBE), so that may be their error. At 50 °C that gas's vapour pressure is about 1e-21 Pa in rev-vdW-DF2, 1e-30 Pa in r²SCAN+rVV10, 1e-22 Pa in optB88-vdW and 1e2 Pa in RPBE.", "rev-vdW-DF2": 323.0, "r²SCAN+rVV10": 323.0, "optB88-vdW": 323.0, "RPBE": 473.0}, {"member": "O2 and then NH3", "note": "Perhaps lower in rev-vdW-DF2, r²SCAN+rVV10 and optB88-vdW. At 75 °C rev-vdW-DF2 favours solid IrO2 after O2, by 0.43 eV an atom; and IrO2 after NH3, by 0.43 eV an atom. The model keeps such atoms on top, for another dose to remove, so a real film may be less pure, or that solid. The precursor's carbon has no sink in the model's main runs, so any that stays shuts the face, and limits the growth by assumption. A lack of deposition by the precursor alone, or a window's upper end, is therefore no sign that it's stable. In the other limit, if its carbon can also become graphite with no barrier, which may be too easy, the precursor alone first goes on depositing at 75 °C in rev-vdW-DF2. Only bare C atoms and chains become graphite, so any other fragments can jam the face, and delay that by over 100 K. IrO2 or IrO3 leaves as fast as its vapour pressure in the model allows at 325 to 650 °C in rev-vdW-DF2; 500 to 650 °C in r²SCAN+rVV10; 325 to 650 °C in optB88-vdW. That rate is an upper bound, and the pressure can be several powers of ten off, so any etching, onset or end of growth there is unsure. Up to 400 °C the film is etched as IrO3 in only some functionals (50 to 150 °C in RPBE), so that may be their error. At 50 °C that gas's vapour pressure is about 1e-21 Pa in rev-vdW-DF2, 1e-30 Pa in r²SCAN+rVV10, 1e-22 Pa in optB88-vdW and 1e2 Pa in RPBE.", "rev-vdW-DF2": 323.0, "r²SCAN+rVV10": 323.0, "optB88-vdW": 323.0, "RPBE": 448.0}, {"member": "O3", "note": "Perhaps lower in rev-vdW-DF2, r²SCAN+rVV10, optB88-vdW and RPBE. At 75 °C rev-vdW-DF2 favours solid IrO2 after O3, by 1.26 eV an atom. The model keeps such atoms on top, for another dose to remove, so a real film may be less pure, or that solid. The precursor's carbon has no sink in the model's main runs, so any that stays shuts the face, and limits the growth by assumption. A lack of deposition by the precursor alone, or a window's upper end, is therefore no sign that it's stable. In the other limit, if its carbon can also become graphite with no barrier, which may be too easy, the precursor alone first goes on depositing at 75 °C in rev-vdW-DF2. Only bare C atoms and chains become graphite, so any other fragments can jam the face, and delay that by over 100 K. IrO2 or IrO3 leaves as fast as its vapour pressure in the model allows at 325 to 350 and 425 to 650 °C in rev-vdW-DF2; 500 to 650 °C in r²SCAN+rVV10; 325 to 650 °C in optB88-vdW. That rate is an upper bound, and the pressure can be several powers of ten off, so any etching, onset or end of growth there is unsure. Up to 400 °C the film is etched as IrO3 in only some functionals (150 to 400 °C in RPBE), so that may be their error. At 150 °C that gas's vapour pressure is about 1e-13 Pa in rev-vdW-DF2, 1e-20 Pa in r²SCAN+rVV10, 1e-14 Pa in optB88-vdW and 1e4 Pa in RPBE. Near or below the simulated amounts of O*, DFT's layers rebuild the face or react, so their saturation is unsure, and a real face may go on reacting.", "rev-vdW-DF2": 323.0, "r²SCAN+rVV10": 323.0, "optB88-vdW": 323.0, "RPBE": 323.0}, {"member": "O3 and then H2", "note": "Perhaps lower in rev-vdW-DF2, r²SCAN+rVV10, optB88-vdW and RPBE. At 75 °C rev-vdW-DF2 favours solid IrO2 after O3, by 1.26 eV an atom. The model keeps such atoms on top, for another dose to remove, so a real film may be less pure, or that solid. The precursor's carbon has no sink in the model's main runs, so any that stays shuts the face, and limits the growth by assumption. A lack of deposition by the precursor alone, or a window's upper end, is therefore no sign that it's stable. In the other limit, if its carbon can also become graphite with no barrier, which may be too easy, the precursor alone first goes on depositing at 75 °C in rev-vdW-DF2. Only bare C atoms and chains become graphite, so any other fragments can jam the face, and delay that by over 100 K. IrO2 or IrO3 leaves as fast as its vapour pressure in the model allows at 325 to 350 and 425 to 650 °C in rev-vdW-DF2; 500 to 650 °C in r²SCAN+rVV10; 325 to 650 °C in optB88-vdW. That rate is an upper bound, and the pressure can be several powers of ten off, so any etching, onset or end of growth there is unsure. Up to 400 °C the film is etched as IrO3 in only some functionals (150 to 400 °C in RPBE), so that may be their error. At 150 °C that gas's vapour pressure is about 1e-13 Pa in rev-vdW-DF2, 1e-20 Pa in r²SCAN+rVV10, 1e-14 Pa in optB88-vdW and 1e4 Pa in RPBE. Near or below the simulated amounts of O*, DFT's layers rebuild the face or react, so their saturation is unsure, and a real face may go on reacting.", "rev-vdW-DF2": 323.0, "r²SCAN+rVV10": 323.0, "optB88-vdW": 323.0, "RPBE": 323.0}, {"member": "chd", "note": "The precursor's carbon has no sink in the model's main runs, so any that stays shuts the face, and limits the growth by assumption. A lack of deposition by the precursor alone, or a window's upper end, is therefore no sign that it's stable. In the other limit, if its carbon can also become graphite with no barrier, which may be too easy, the precursor alone first goes on depositing at 75 °C in rev-vdW-DF2. Only bare C atoms and chains become graphite, so any other fragments can jam the face, and delay that by over 100 K.", "rev-vdW-DF2": 348.0, "r²SCAN+rVV10": 373.0, "optB88-vdW": 348.0, "RPBE": 348.0}], "agreement": {"margin": 25.0, "all methods but RPBE": {"on_each_member's_sign": {"agree": 19, "disagree": 0}, "on_each_pair's_order": {"agree": 17, "disagree": 1, "too_close_to_tell": 153}}, "all methods": {"on_each_member's_sign": {"agree": 21, "disagree": 0}, "on_each_pair's_order": {"agree": 18, "disagree": 30, "too_close_to_tell": 162}}, "rev-vdW-DF2 against optB88-vdW": {"on_each_member's_sign": {"agree": 19, "disagree": 0}, "on_each_pair's_order": {"agree": 18, "disagree": 0, "too_close_to_tell": 153}, "mean_difference": 1.32, "mean_absolute_difference_as_percent_of_the_mean_size": 0.4, "mean_absolute_difference_in_changes_between_members_as_percent_of_their_mean_size": 5.6}, "r²SCAN+rVV10 against optB88-vdW": {"on_each_member's_sign": {"agree": 17, "disagree": 0}, "on_each_pair's_order": {"agree": 15, "disagree": 1, "too_close_to_tell": 120}, "mean_difference": 47.1, "mean_absolute_difference_as_percent_of_the_mean_size": 13.4, "mean_absolute_difference_in_changes_between_members_as_percent_of_their_mean_size": 155.4}, "RPBE against optB88-vdW": {"on_each_member's_sign": {"agree": 21, "disagree": 0}, "on_each_pair's_order": {"agree": 19, "disagree": 1, "too_close_to_tell": 190}, "mean_difference": 35.7, "mean_absolute_difference_as_percent_of_the_mean_size": 12.9, "mean_absolute_difference_in_changes_between_members_as_percent_of_their_mean_size": 181.1}}}, {"quantity": "the width of the film's window of self-limited growth up to 400 °C, in K (25 for each temperature in it)", "methods_and_checks": ["Our own mean-field simulations of thermal ALD on one face of the film, every 25 °C from 50 to 650 °C, with rate constants from plane-wave DFT: rev-vdW-DF2's structures and vibrations, and each functional's single points. Doses are 10 Pa of the precursor for 2 s and 100 Pa of each co-reactant for 10 s. optB88-vdW is close kin to rev-vdW-DF2, and RPBE has no dispersion, which can give a molecule a false barrier to landing. The model has only the film's own surface and buries free carbon only where a quantity says so, so it can miss the decomposition that ends a real window. It assumes that by-products never return, so that an uphill cycle can run, that a dose of Si or B limits itself, and that just one layer of a compound film can react in a cycle, and mixes freely. It also assumes that H and a co-reactant's own species don't crowd the precursor's, though in DFT's layers they do. Many windows rest on that, so a note gives rev-vdW-DF2's value with shared crowding where it differs. Each cycle has its own list of steps, whose choice can change a carbon-bearing precursor's growth hundreds of times, and decide whether there is any. A full layer can jam, since a step's products need their whole size in it, which can give a false lack of growth. Growth can be very sensitive to those sizes: making one residue 7% smaller cut one cycle's a hundredfold, and giving fragments that differ only in H their own sizes, in place of one, moved some onsets by over 200 K, in several functionals alike. Growth counts as the film's where it's near its composition, the precursor doesn't go on depositing with its residues, and no one foreign solid stays favoured, with over one atom a nm² of its foreign elements on the face, through all the doses (in unlimited growth, the precursor's) of the last cycle, or of most of the last ones where they swing. One usually is after some dose, so a real film may be impure. Growth doesn't count as self-limited where a longer dose of the precursor, or of a co-reactant with Al or Zn, was found to raise the deposit steeply, to several layers. All four functionals put every checked deposition from a halide, a carbonyl or RuO4 too far uphill, by about half of its enthalpy's mean size, so a lack of growth, or etching, may be false even where they agree. This model missed our pass mark against published processes (70% of each outcome right, and temperatures within 50 K, better than guessing their median and 75% in order). So did an earlier version, whose cases guided its changes. It ran at its own doses, on flat faces, and is fitted to no case, but wasn't built blind to any. Growth counted, self-limited or not, at any temperature that the paper tried, unless one foreign solid stayed favoured. The figures are rev-vdW-DF2's. Its new cases are too few for a pass. Of 6 processes that grew the metal, it grew it in 3, but all of those are just old cases with one more dose. In 6 that grew an oxide or a nitride, it grew no metal, but nothing else either. For 7 precursors, its temperatures of decomposition were a mean 219 K from the published ones (42% of the absolute temperature; +162 K with its sign), or 120 K (23%; +40 K) if their carbon can become graphite, against 85 K for guessing their median. Many of the published ones are only upper bounds, and one is disputed. On the old cases, which are no test of the changes, it grew the metal in 19 of the 24 that did (RPBE in 4, and rev-vdW-DF2 in 2 if every adsorbate crowds every other), and wrongly in 3 of the 11 that didn't. It was off by 78 K (16%; +58 K) in 18 lowest reported temperatures of growth, against 47 K for guessing, and by 267 K (50%; +255 K) in 8 of decomposition, or 126 K (24%; +37 K) with graphite, against 86 K. Temperatures outside 50 to 650 °C count as those ends, and without graphite 9 of the 15 precursors didn't decompose below 650 °C. Most of the processes that grew the metal burn the ligands of Ru, Rh or Ir, and none confirms the model's growth from a chloride, or of a silicide or an aluminide. The model also missed our pass mark on published processes for Co, Cu, Ni, Pt, W and four nitrides, with no silicide or aluminide among them. They were listed beforehand, but the model was then changed after runs on closely related cycles, and a few weren't calculated. In rev-vdW-DF2 it grew the metal in 13 of 15 that did (7 if every adsorbate crowds every other, and 4 in RPBE), though two of those were only a Cu precursor's own decomposition. The count stayed at 13 until more of nitrogen's steps were added, which made it 14, but that came after these results had been seen, so the gain is no test. It grew the metal in just 2 of 12 more that had been set aside as poorer tests. It grew a conducting nitride in 2 of 10 that did, and only from 450 °C. Of 28 that gave an oxide, another nitride or nothing, it wrongly grew the conductor in 11 (4 with that crowding), and nothing in 14. With O₂ or O₃ as the only co-reactant, all 12 processes of Co, Cu, Ni and W really gave oxides, but it gave the metal in 7. It was off by a mean 122 K (23% of the absolute temperature; +89 K with its sign) in 11 lowest reported temperatures of growth, most of all on the nitrides, against 79 K for guessing their median. In 11 temperatures of decomposition, many only bounds and none on Cu or Ni, it was off by 264 K (51%; +264 K), or 135 K (26%; +84 K) with graphite, against 66 K. Those figures count as 650 °C the 2 that didn't grow below that, and the 7 that didn't decompose (1 with graphite)."], "members": [{"member": "(CH3)2NNH2", "note": "The precursor's carbon has no sink in the model's main runs, so any that stays shuts the face, and limits the growth by assumption. A lack of deposition by the precursor alone, or a window's upper end, is therefore no sign that it's stable. In the other limit, if its carbon can also become graphite with no barrier, which may be too easy, the precursor alone first goes on depositing at 75 °C in rev-vdW-DF2. Only bare C atoms and chains become graphite, so any other fragments can jam the face, and delay that by over 100 K.", "rev-vdW-DF2": 0.0, "r²SCAN+rVV10": 0.0, "optB88-vdW": 0.0, "RPBE": 0.0}, {"member": "(CH3)3CNH2", "note": "The precursor's carbon has no sink in the model's main runs, so any that stays shuts the face, and limits the growth by assumption. A lack of deposition by the precursor alone, or a window's upper end, is therefore no sign that it's stable. In the other limit, if its carbon can also become graphite with no barrier, which may be too easy, the precursor alone first goes on depositing at 75 °C in rev-vdW-DF2. Only bare C atoms and chains become graphite, so any other fragments can jam the face, and delay that by over 100 K.", "rev-vdW-DF2": 0.0, "r²SCAN+rVV10": 0.0, "optB88-vdW": 0.0, "RPBE": 0.0}, {"member": "CH3CH(CH3)OH", "note": "The precursor's carbon has no sink in the model's main runs, so any that stays shuts the face, and limits the growth by assumption. A lack of deposition by the precursor alone, or a window's upper end, is therefore no sign that it's stable. In the other limit, if its carbon can also become graphite with no barrier, which may be too easy, the precursor alone first goes on depositing at 75 °C in rev-vdW-DF2. Only bare C atoms and chains become graphite, so any other fragments can jam the face, and delay that by over 100 K.", "rev-vdW-DF2": 0.0, "r²SCAN+rVV10": 0.0, "optB88-vdW": 0.0, "RPBE": 0.0}, {"member": "CH3CH2I and then H2", "note": "With shared crowding, 25 K. The precursor's carbon has no sink in the model's main runs, so any that stays shuts the face, and limits the growth by assumption. A lack of deposition by the precursor alone, or a window's upper end, is therefore no sign that it's stable. In the other limit, if its carbon can also become graphite with no barrier, which may be too easy, the precursor alone first goes on depositing at 75 °C in rev-vdW-DF2. Only bare C atoms and chains become graphite, so any other fragments can jam the face, and delay that by over 100 K.", "rev-vdW-DF2": 0.0, "r²SCAN+rVV10": 0.0, "optB88-vdW": 0.0, "RPBE": 25.0}, {"member": "CH3CH2OH", "note": "The precursor's carbon has no sink in the model's main runs, so any that stays shuts the face, and limits the growth by assumption. A lack of deposition by the precursor alone, or a window's upper end, is therefore no sign that it's stable. In the other limit, if its carbon can also become graphite with no barrier, which may be too easy, the precursor alone first goes on depositing at 75 °C in rev-vdW-DF2. Only bare C atoms and chains become graphite, so any other fragments can jam the face, and delay that by over 100 K.", "rev-vdW-DF2": 0.0, "r²SCAN+rVV10": 0.0, "optB88-vdW": 0.0, "RPBE": 0.0}, {"member": "CH3OH", "note": "The precursor's carbon has no sink in the model's main runs, so any that stays shuts the face, and limits the growth by assumption. A lack of deposition by the precursor alone, or a window's upper end, is therefore no sign that it's stable. In the other limit, if its carbon can also become graphite with no barrier, which may be too easy, the precursor alone first goes on depositing at 75 °C in rev-vdW-DF2. Only bare C atoms and chains become graphite, so any other fragments can jam the face, and delay that by over 100 K.", "rev-vdW-DF2": 0.0, "r²SCAN+rVV10": 0.0, "optB88-vdW": 0.0, "RPBE": 0.0}, {"member": "H2", "note": "The precursor's carbon has no sink in the model's main runs, so any that stays shuts the face, and limits the growth by assumption. A lack of deposition by the precursor alone, or a window's upper end, is therefore no sign that it's stable. In the other limit, if its carbon can also become graphite with no barrier, which may be too easy, the precursor alone first goes on depositing at 75 °C in rev-vdW-DF2. Only bare C atoms and chains become graphite, so any other fragments can jam the face, and delay that by over 100 K.", "rev-vdW-DF2": 0.0, "r²SCAN+rVV10": 0.0, "optB88-vdW": 0.0, "RPBE": 25.0}, {"member": "H2O", "note": "With shared crowding, 0 K. The precursor's carbon has no sink in the model's main runs, so any that stays shuts the face, and limits the growth by assumption. A lack of deposition by the precursor alone, or a window's upper end, is therefore no sign that it's stable. In the other limit, if its carbon can also become graphite with no barrier, which may be too easy, the precursor alone first goes on depositing at 75 °C in rev-vdW-DF2. Only bare C atoms and chains become graphite, so any other fragments can jam the face, and delay that by over 100 K.", "rev-vdW-DF2": 25.0, "r²SCAN+rVV10": 25.0, "optB88-vdW": 25.0, "RPBE": 0.0}, {"member": "H2O2", "note": "At 75 °C rev-vdW-DF2 favours solid IrO2 after H2O2, by 0.43 eV an atom. The model keeps such atoms on top, for another dose to remove, so a real film may be less pure, or that solid. The precursor's carbon has no sink in the model's main runs, so any that stays shuts the face, and limits the growth by assumption. A lack of deposition by the precursor alone, or a window's upper end, is therefore no sign that it's stable. In the other limit, if its carbon can also become graphite with no barrier, which may be too easy, the precursor alone first goes on depositing at 75 °C in rev-vdW-DF2. Only bare C atoms and chains become graphite, so any other fragments can jam the face, and delay that by over 100 K. IrO2 or IrO3 leaves as fast as its vapour pressure in the model allows at 325 to 600 and 650 °C in rev-vdW-DF2; 500 to 650 °C in r²SCAN+rVV10; 325 to 650 °C in optB88-vdW. That rate is an upper bound, and the pressure can be several powers of ten off, so any etching, onset or end of growth there is unsure.", "optB88-vdW": 25.0}, {"member": "HCHO", "note": "The precursor's carbon has no sink in the model's main runs, so any that stays shuts the face, and limits the growth by assumption. A lack of deposition by the precursor alone, or a window's upper end, is therefore no sign that it's stable. In the other limit, if its carbon can also become graphite with no barrier, which may be too easy, the precursor alone first goes on depositing at 75 °C in rev-vdW-DF2. Only bare C atoms and chains become graphite, so any other fragments can jam the face, and delay that by over 100 K.", "rev-vdW-DF2": 0.0, "r²SCAN+rVV10": 0.0, "optB88-vdW": 0.0, "RPBE": 0.0}, {"member": "HCOOH", "note": "The precursor's carbon has no sink in the model's main runs, so any that stays shuts the face, and limits the growth by assumption. A lack of deposition by the precursor alone, or a window's upper end, is therefore no sign that it's stable. In the other limit, if its carbon can also become graphite with no barrier, which may be too easy, the precursor alone first goes on depositing at 75 °C in rev-vdW-DF2. Only bare C atoms and chains become graphite, so any other fragments can jam the face, and delay that by over 100 K. At 100 °C in r²SCAN+rVV10 the cycles don't settle, but swing, and their mean is given. Such swings need the model's uniform layer, and may not be real.", "rev-vdW-DF2": 0.0, "r²SCAN+rVV10": 0.0, "optB88-vdW": 0.0, "RPBE": 0.0}, {"member": "HI and then H2", "note": "With shared crowding, 50 K. The precursor's carbon has no sink in the model's main runs, so any that stays shuts the face, and limits the growth by assumption. A lack of deposition by the precursor alone, or a window's upper end, is therefore no sign that it's stable. In the other limit, if its carbon can also become graphite with no barrier, which may be too easy, the precursor alone first goes on depositing at 75 °C in rev-vdW-DF2. Only bare C atoms and chains become graphite, so any other fragments can jam the face, and delay that by over 100 K.", "rev-vdW-DF2": 0.0, "r²SCAN+rVV10": 0.0, "optB88-vdW": 0.0, "RPBE": 25.0}, {"member": "N2H4", "note": "The precursor's carbon has no sink in the model's main runs, so any that stays shuts the face, and limits the growth by assumption. A lack of deposition by the precursor alone, or a window's upper end, is therefore no sign that it's stable. In the other limit, if its carbon can also become graphite with no barrier, which may be too easy, the precursor alone first goes on depositing at 75 °C in rev-vdW-DF2. Only bare C atoms and chains become graphite, so any other fragments can jam the face, and delay that by over 100 K. Near or below the simulated amounts of NH*, DFT's layers rebuild the face or react, so their saturation is unsure, and a real face may go on reacting.", "rev-vdW-DF2": 0.0, "r²SCAN+rVV10": 0.0, "optB88-vdW": 0.0, "RPBE": 0.0}, {"member": "N2O", "note": "With shared crowding, 0 K. At 75 °C rev-vdW-DF2 favours solid IrO2 after N2O, by 0.06 eV an atom. The model keeps such atoms on top, for another dose to remove, so a real film may be less pure, or that solid. The precursor's carbon has no sink in the model's main runs, so any that stays shuts the face, and limits the growth by assumption. A lack of deposition by the precursor alone, or a window's upper end, is therefore no sign that it's stable. In the other limit, if its carbon can also become graphite with no barrier, which may be too easy, the precursor alone first goes on depositing at 75 °C in rev-vdW-DF2. Only bare C atoms and chains become graphite, so any other fragments can jam the face, and delay that by over 100 K. IrO3 leaves as fast as its vapour pressure in the model allows at 325 to 400 °C in rev-vdW-DF2; 500 to 625 °C in r²SCAN+rVV10; 325 to 475 °C in optB88-vdW. That rate is an upper bound, and the pressure can be several powers of ten off, so any etching, onset or end of growth there is unsure.", "optB88-vdW": 25.0, "RPBE": 0.0}, {"member": "NH3", "note": "The precursor's carbon has no sink in the model's main runs, so any that stays shuts the face, and limits the growth by assumption. A lack of deposition by the precursor alone, or a window's upper end, is therefore no sign that it's stable. In the other limit, if its carbon can also become graphite with no barrier, which may be too easy, the precursor alone first goes on depositing at 75 °C in rev-vdW-DF2. Only bare C atoms and chains become graphite, so any other fragments can jam the face, and delay that by over 100 K.", "rev-vdW-DF2": 0.0, "r²SCAN+rVV10": 0.0, "optB88-vdW": 0.0, "RPBE": 0.0}, {"member": "NH3 and then H2", "note": "With shared crowding, 25 K. The precursor's carbon has no sink in the model's main runs, so any that stays shuts the face, and limits the growth by assumption. A lack of deposition by the precursor alone, or a window's upper end, is therefore no sign that it's stable. In the other limit, if its carbon can also become graphite with no barrier, which may be too easy, the precursor alone first goes on depositing at 75 °C in rev-vdW-DF2. Only bare C atoms and chains become graphite, so any other fragments can jam the face, and delay that by over 100 K.", "rev-vdW-DF2": 0.0, "r²SCAN+rVV10": 0.0, "optB88-vdW": 0.0, "RPBE": 25.0}, {"member": "O2", "note": "At 75 °C rev-vdW-DF2 favours solid IrO2 after O2, by 0.43 eV an atom. The model keeps such atoms on top, for another dose to remove, so a real film may be less pure, or that solid. The precursor's carbon has no sink in the model's main runs, so any that stays shuts the face, and limits the growth by assumption. A lack of deposition by the precursor alone, or a window's upper end, is therefore no sign that it's stable. In the other limit, if its carbon can also become graphite with no barrier, which may be too easy, the precursor alone first goes on depositing at 75 °C in rev-vdW-DF2. Only bare C atoms and chains become graphite, so any other fragments can jam the face, and delay that by over 100 K. IrO2 or IrO3 leaves as fast as its vapour pressure in the model allows at 325 to 650 °C in rev-vdW-DF2; 500 to 650 °C in r²SCAN+rVV10; 325 to 650 °C in optB88-vdW. That rate is an upper bound, and the pressure can be several powers of ten off, so any etching, onset or end of growth there is unsure. Up to 400 °C the film is etched as IrO3 in only some functionals (50 to 175 °C in RPBE), so that may be their error. At 50 °C that gas's vapour pressure is about 1e-21 Pa in rev-vdW-DF2, 1e-30 Pa in r²SCAN+rVV10, 1e-22 Pa in optB88-vdW and 1e2 Pa in RPBE.", "optB88-vdW": 25.0, "RPBE": 0.0}, {"member": "O2 and then CH3OH", "note": "At 75 °C rev-vdW-DF2 favours solid C after IrH(CO)4, by 0.97 eV an atom; and IrO2 after O2, by 0.43 eV an atom; and C after CH3OH, by 0.35 eV an atom. The model keeps such atoms on top, for another dose to remove, so a real film may be less pure, or that solid. The precursor's carbon has no sink in the model's main runs, so any that stays shuts the face, and limits the growth by assumption. A lack of deposition by the precursor alone, or a window's upper end, is therefore no sign that it's stable. In the other limit, if its carbon can also become graphite with no barrier, which may be too easy, the precursor alone first goes on depositing at 75 °C in rev-vdW-DF2. Only bare C atoms and chains become graphite, so any other fragments can jam the face, and delay that by over 100 K. IrO2 or IrO3 leaves as fast as its vapour pressure in the model allows at 325 to 650 °C in rev-vdW-DF2; 500 to 650 °C in r²SCAN+rVV10; 325 to 650 °C in optB88-vdW. That rate is an upper bound, and the pressure can be several powers of ten off, so any etching, onset or end of growth there is unsure. Up to 400 °C the film is etched as IrO3 in only some functionals (50 to 175 °C in RPBE), so that may be their error. At 50 °C that gas's vapour pressure is about 1e-21 Pa in rev-vdW-DF2, 1e-30 Pa in r²SCAN+rVV10, 1e-22 Pa in optB88-vdW and 1e2 Pa in RPBE.", "optB88-vdW": 25.0, "RPBE": 0.0}, {"member": "O2 and then H2", "note": "At 75 °C rev-vdW-DF2 favours solid IrO2 after O2, by 0.43 eV an atom. The model keeps such atoms on top, for another dose to remove, so a real film may be less pure, or that solid. The precursor's carbon has no sink in the model's main runs, so any that stays shuts the face, and limits the growth by assumption. A lack of deposition by the precursor alone, or a window's upper end, is therefore no sign that it's stable. In the other limit, if its carbon can also become graphite with no barrier, which may be too easy, the precursor alone first goes on depositing at 75 °C in rev-vdW-DF2. Only bare C atoms and chains become graphite, so any other fragments can jam the face, and delay that by over 100 K. IrO2 or IrO3 leaves as fast as its vapour pressure in the model allows at 325 to 650 °C in rev-vdW-DF2; 500 to 650 °C in r²SCAN+rVV10; 325 to 650 °C in optB88-vdW. That rate is an upper bound, and the pressure can be several powers of ten off, so any etching, onset or end of growth there is unsure. Up to 400 °C the film is etched as IrO3 in only some functionals (50 to 175 °C in RPBE), so that may be their error. At 50 °C that gas's vapour pressure is about 1e-21 Pa in rev-vdW-DF2, 1e-30 Pa in r²SCAN+rVV10, 1e-22 Pa in optB88-vdW and 1e2 Pa in RPBE.", "optB88-vdW": 25.0, "RPBE": 0.0}, {"member": "O2 and then NH3", "note": "At 75 °C rev-vdW-DF2 favours solid IrO2 after O2, by 0.43 eV an atom; and IrO2 after NH3, by 0.43 eV an atom. The model keeps such atoms on top, for another dose to remove, so a real film may be less pure, or that solid. The precursor's carbon has no sink in the model's main runs, so any that stays shuts the face, and limits the growth by assumption. A lack of deposition by the precursor alone, or a window's upper end, is therefore no sign that it's stable. In the other limit, if its carbon can also become graphite with no barrier, which may be too easy, the precursor alone first goes on depositing at 75 °C in rev-vdW-DF2. Only bare C atoms and chains become graphite, so any other fragments can jam the face, and delay that by over 100 K. IrO2 or IrO3 leaves as fast as its vapour pressure in the model allows at 325 to 650 °C in rev-vdW-DF2; 500 to 650 °C in r²SCAN+rVV10; 325 to 650 °C in optB88-vdW. That rate is an upper bound, and the pressure can be several powers of ten off, so any etching, onset or end of growth there is unsure. Up to 400 °C the film is etched as IrO3 in only some functionals (50 to 150 °C in RPBE), so that may be their error. At 50 °C that gas's vapour pressure is about 1e-21 Pa in rev-vdW-DF2, 1e-30 Pa in r²SCAN+rVV10, 1e-22 Pa in optB88-vdW and 1e2 Pa in RPBE.", "optB88-vdW": 25.0, "RPBE": 0.0}, {"member": "O3", "note": "At 75 °C rev-vdW-DF2 favours solid IrO2 after O3, by 1.26 eV an atom. The model keeps such atoms on top, for another dose to remove, so a real film may be less pure, or that solid. The precursor's carbon has no sink in the model's main runs, so any that stays shuts the face, and limits the growth by assumption. A lack of deposition by the precursor alone, or a window's upper end, is therefore no sign that it's stable. In the other limit, if its carbon can also become graphite with no barrier, which may be too easy, the precursor alone first goes on depositing at 75 °C in rev-vdW-DF2. Only bare C atoms and chains become graphite, so any other fragments can jam the face, and delay that by over 100 K. IrO2 or IrO3 leaves as fast as its vapour pressure in the model allows at 325 to 350 and 425 to 650 °C in rev-vdW-DF2; 500 to 650 °C in r²SCAN+rVV10; 325 to 650 °C in optB88-vdW. That rate is an upper bound, and the pressure can be several powers of ten off, so any etching, onset or end of growth there is unsure. Up to 400 °C the film is etched as IrO3 in only some functionals (150 to 400 °C in RPBE), so that may be their error. At 150 °C that gas's vapour pressure is about 1e-13 Pa in rev-vdW-DF2, 1e-20 Pa in r²SCAN+rVV10, 1e-14 Pa in optB88-vdW and 1e4 Pa in RPBE. Near or below the simulated amounts of O*, DFT's layers rebuild the face or react, so their saturation is unsure, and a real face may go on reacting."}, {"member": "O3 and then H2", "note": "At 75 °C rev-vdW-DF2 favours solid IrO2 after O3, by 1.26 eV an atom. The model keeps such atoms on top, for another dose to remove, so a real film may be less pure, or that solid. The precursor's carbon has no sink in the model's main runs, so any that stays shuts the face, and limits the growth by assumption. A lack of deposition by the precursor alone, or a window's upper end, is therefore no sign that it's stable. In the other limit, if its carbon can also become graphite with no barrier, which may be too easy, the precursor alone first goes on depositing at 75 °C in rev-vdW-DF2. Only bare C atoms and chains become graphite, so any other fragments can jam the face, and delay that by over 100 K. IrO2 or IrO3 leaves as fast as its vapour pressure in the model allows at 325 to 350 and 425 to 650 °C in rev-vdW-DF2; 500 to 650 °C in r²SCAN+rVV10; 325 to 650 °C in optB88-vdW. That rate is an upper bound, and the pressure can be several powers of ten off, so any etching, onset or end of growth there is unsure. Up to 400 °C the film is etched as IrO3 in only some functionals (150 to 400 °C in RPBE), so that may be their error. At 150 °C that gas's vapour pressure is about 1e-13 Pa in rev-vdW-DF2, 1e-20 Pa in r²SCAN+rVV10, 1e-14 Pa in optB88-vdW and 1e4 Pa in RPBE. Near or below the simulated amounts of O*, DFT's layers rebuild the face or react, so their saturation is unsure, and a real face may go on reacting.", "optB88-vdW": 25.0}, {"member": "chd", "note": "The precursor's carbon has no sink in the model's main runs, so any that stays shuts the face, and limits the growth by assumption. A lack of deposition by the precursor alone, or a window's upper end, is therefore no sign that it's stable. In the other limit, if its carbon can also become graphite with no barrier, which may be too easy, the precursor alone first goes on depositing at 75 °C in rev-vdW-DF2. Only bare C atoms and chains become graphite, so any other fragments can jam the face, and delay that by over 100 K.", "rev-vdW-DF2": 0.0, "r²SCAN+rVV10": 0.0, "optB88-vdW": 0.0, "RPBE": 0.0}]}]}